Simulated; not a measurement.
{"property": "energy of a planar fault in a random alloy", "host": "W", "host_structure": "bcc", "alloy": "W(1−x)Re(x) at x = 0.25", "fault": "midpoint of the slip by 1/2[1 -1 1] on (1 1 0)", "series": ["The midpoint of the slip by 1/2[1 -1 1] on (1 1 0) in bcc W(1−x)Re(x)"], "definition": "The energy is the excess over the same cell before it slips, for each unit of area. The midpoint lies at or near the top of the slip's barrier. It's the mean over six planes, each slipped in turn, with no atoms changing places, and so with no segregation. The alloy is taken as random, in the host's structure, and needn't be stable so.", "method": "r²SCAN, with plane waves and PAW, in a leaning periodic cell of 72 atoms with no vacuum, and one fault in its 13 Å. The cell is a special quasirandom one of our own making, with as many guests in each plane, annealed so that their pairs, and the changes in those on slipping, are near a random alloy's. Its volume and atoms were relaxed. After each slip the atoms and the cell's height relaxed again, with each atomic plane's centre held sideways. The plane waves faded out smoothly about a cutoff of 420 eV, with Gaussian smearing of 0.2 eV, and energies are taken to zero width. It was relaxed on 3×3×2 k-points, and its energy is on 6×5×4. The DFT code's search for lower electronic states ran on each final structure, on the coarser mesh, and included magnetic ones. PBEsol and RPBE repeated every slip as single points on r²SCAN's structures, at 330 and 330 eV. The structures were scaled by 0.995 for PBEsol and 1.009 for RPBE, which brings the pure host to that functional's own volume. There is no spin–orbit coupling, and no vibration or temperature. r²SCAN took 3 such cells, from different seeds, and the energy is their mean. The other methods took the first alone, and add r²SCAN's change from that to the mean. The details below are the first's.", "known_errors": "The energy of slip hasn't been checked against measurements. Denser k-meshes moved three metallic alloys' energies by about 2 mJ/m² or less, which is up to a third of a small one. Six pure metals in this short cell were within 3 mJ/m² of their own records, which is 16% for Ag. Dilute cells from different seeds can be alike, and then understate the error. ", "fault_energy_mJ_per_m2": {"r2SCAN": 1498, "PBEsol": 1384, "RPBE": 1283}, "agreement": "The methods agree on the sign. They span 215, or 15% of their mean size.", "by_cell_r2SCAN_mJ_per_m2": [1499, 1495, 1502], "by_slip_mJ_per_m2": {"r2SCAN": [1502, 1507, 1509, 1487, 1510, 1478], "PBEsol": [1389, 1392, 1394, 1372, 1394, 1367], "RPBE": [1288, 1291, 1293, 1271, 1293, 1266]}, "standard_deviation_of_single_slips_r2SCAN_mJ_per_m2": 13.3, "at_the_fault_r2SCAN": {"on_the_coarser_mesh_mJ_per_m2": 1477, "expansion_along_the_normal_ang": 0.16, "bonds_across_a_plane": {"Re–Re": {"count": 1.5, "mean_ang": 2.784}, "Re–W": {"count": 9.0, "mean_ang": 2.782}, "W–W": {"count": 13.5, "mean_ang": 2.771}}}, "before_the_slip_r2SCAN": {"a_ang": 3.15, "a_over_the_host's": 0.994, "bonds_in_the_cell": {"Re–Re": {"count": 17.0, "mean_ang": 2.757}, "Re–W": {"count": 110.0, "mean_ang": 2.723}, "W–W": {"count": 161.0, "mean_ang": 2.728}}, "mean_bader_charges_e": {"W": 0.18, "Re": -0.53}, "cell_ang": [[7.275, -5.144, 0.0], [1.819, 10.288, 0.0], [0.0, 0.0, 13.365]], "atoms_ang": ["W 0.904 1.272 1.103", "W 7.285 -1.285 1.127", "Re 3.615 1.278 1.120", "W 2.734 3.849 1.126", "W 6.370 1.300 1.120", "W 5.447 3.844 1.105", "W 1.822 6.448 1.108", "Re 8.177 3.858 1.130", "W 4.542 6.429 1.107", "Re 1.852 -1.273 1.110", "W 5.442 -3.861 1.096", "W 4.552 -1.277 1.119", "W 0.016 0.006 3.326", "W 6.369 -2.581 3.338", "W 2.738 0.015 3.350", "Re 1.828 2.570 3.348", "W 5.442 -0.001 3.344", "Re 4.599 2.587 3.348", "W 0.911 5.151 3.354", "W 7.281 2.569 3.347", "Re 3.606 5.135 3.323", "W 2.737 7.717 3.344", "W 6.358 5.140 3.336", "W 3.623 -2.583 3.335", "W 0.911 1.297 5.581", "Re 7.287 -1.287 5.551", "Re 3.610 1.268 5.545", "W 2.767 3.858 5.568", "W 6.348 1.298 5.570", "W 5.452 3.851 5.578", "W 1.827 6.422 5.568", "W 8.177 3.864 5.573", "Re 4.569 6.428 5.584", "W 1.818 -1.288 5.569", "W 5.461 -3.859 5.565", "W 4.554 -1.293 5.571", "W -0.003 -0.013 7.807", "W 6.351 -2.581 7.802", "W 2.743 0.011 7.799", "W 1.822 2.564 7.784", "W 5.459 0.012 7.770", "Re 4.556 2.595 7.808", "W 0.906 5.139 7.784", "Re 7.310 2.546 7.801", "W 3.624 5.150 7.807", "W 2.743 7.721 7.790", "Re 6.348 5.151 7.805", "W 3.636 -2.566 7.803", "W 0.908 1.291 10.025", "W 7.276 -1.270 10.017", "W 3.630 1.267 10.020", "W 2.738 3.866 10.021", "W 6.353 1.288 10.018", "W 5.459 3.846 10.013", "Re 1.812 6.445 10.013", "W 8.182 3.861 10.023", "W 4.548 6.446 10.036", "Re 1.801 -1.303 10.023", "W 5.448 -3.856 10.041", "Re 4.561 -1.278 10.011", "W 0.005 -0.023 12.250", "W 6.359 -2.561 12.251", "W 2.724 -0.019 12.242", "W 1.818 2.567 12.251", "W 5.446 -0.002 12.262", "W 4.537 2.566 12.252", "W 0.914 5.154 12.254", "Re 7.259 2.554 12.219", "W 3.636 5.159 12.238", "Re 2.697 7.720 12.294", "W 6.369 5.136 12.254", "Re 3.621 -2.560 12.253"]}, "run_times": ["r²SCAN relaxation of the perfect crystal, in the DFT code (1 atoms): 11 s on 8 vCPUs (AMD EPYC).", "r²SCAN relaxation and single point of the perfect alloy, in the DFT code, 3 runs (72 atoms): 950 to 1,848 s each on 16 vCPUs (AMD EPYC, Intel Xeon).", "r²SCAN relaxation and single point of the alloy, slipped on one plane, in the DFT code, 18 runs (72 atoms): 658 to 2,670 s each on 16 vCPUs (AMD EPYC, Intel Xeon).", "PBEsol search for the perfect crystal's volume, in the DFT code (1 atoms): 5 s on 8 vCPUs (AMD EPYC).", "PBEsol single points on r²SCAN's structures, in the DFT code, 7 runs (72 atoms): 237 to 872 s each on 16 vCPUs (AMD EPYC, Intel Xeon, Intel Xeon 6975P-C).", "RPBE search for the perfect crystal's volume, in the DFT code (1 atoms): 5 s on 8 vCPUs (AMD EPYC).", "RPBE single points on r²SCAN's structures, in the DFT code, 7 runs (72 atoms): 244 to 1,032 s each on 16 vCPUs (AMD EPYC, Intel Xeon)."]}